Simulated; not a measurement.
{"formula": "OsF7", "space_group": "P-1", "property": "effective masses", "method": {"name": "r²SCAN+rVV10 without spin–orbit coupling or phonons, as the bare bands' conductivity masses, averaged over each edge's carriers at 300 K", "program": "The DFT code and BoltzTraP2 26.3.1", "known_error": "Our tests don't cover masses that fail their checks, or that are from a gap under 0.1 eV."}, "notes": ["Carrier masses, by BoltzTraP2 on the DFT code's bands in r²SCAN+rVV10 without spin–orbit coupling, whose gap is 0.07 eV. They are averaged over the carriers in all of a band edge's valleys at 300 K, with one relaxation time. The figures in these notes are only a guide, and aren't given as values.", "Values are capped at 50 mₑ. A heavier mass is only rough, and the interpolation's noise can make it far too light.", "The remaining notes are on the crystal's structure and ground state.", "The ground state's two gaps alone don't show whether spin–orbit coupling has inverted the bands.", "Without a U, the gap in r²SCAN+rVV10 of a compound with moments on an open d shell can be several times too narrow.", "The magnetic orders were compared without spin–orbit coupling, which is strong on Os, and can change which is lowest.", "r²SCAN+rVV10 can choose the wrong magnetic order, or give one to a crystal that really has none."], "caution": "Some of these results are doubtful; see the notes after them.", "values": {"electron_mass_mₑ": null, "hole_mass_mₑ": null}, "structure": {"cell": {"a": 4.98, "b": 4.989, "c": 9.329, "alpha": 84.5, "beta": 103.17, "gamma": 115.04}, "sites": [["Os", "2i", 0.2077, 0.3359, 0.2465], ["F", "2i", -0.0075, 0.4119, 0.7929], ["F", "2i", 0.01, 0.7205, 0.6085], ["F", "2i", 0.4247, 0.1827, 0.169], ["F", "2i", 0.1302, 0.9494, 0.8629], ["F", "2i", 0.3126, 0.553, 0.0785], ["F", "2i", 0.2977, 0.0706, 0.3853], ["F", "2i", 0.5461, 0.6255, 0.3524]], "relaxed_in": "r²SCAN+rVV10", "starting_structure": "a guess, made by putting other elements into another crystal's structure, and relaxing or resizing it with learned potentials"}, "ground_state": {"method": "r²SCAN+rVV10", "program": "dft", "energy_above_hull_meV_per_atom": 0, "magnetic_order": "antiferromagnetic", "kind_of_order_is_decided_in_this_method": false}, "notes_on_the_results": {"notes": ["Electrons: 4.19 mₑ at 8° from a, 25.6 at 8° from the normal to the ac plane and 28000 normal to the ab plane, with a harmonic mean of 10.8. Their density-of-states mass, with all bands and valleys, is 8.84 mₑ. At the edge's own wavevector, the next band of its spin lies 0.04 eV higher. Among the states within 0.1 eV of the edge, that vertical distance falls to about 0.02 eV.", "Holes: 6.09 mₑ at 10° from b, 10.2 at 15° from a and 21000 normal to the ab plane, with a harmonic mean of 11.4. Their density-of-states mass, with all bands and valleys, is 9.56 mₑ. At the edge's own wavevector, the next band of its spin lies 0.07 eV lower. Among the states within 0.1 eV of the edge, that vertical distance falls to zero.", "The magnetic cell is twice as large as the crystal's primitive cell. That folds the bands, so the next band can be the same one, brought from another wavevector.", "With a gap under 0.1 eV the masses are unsure, since a slight error in the levels could close it, or change a light mass greatly.", "The remaining notes are on the crystal's structure and ground state.", "The crystal's relaxation moved far from the starting structure.", "The magnetic order is undecided, since the lowest states are too close to rank with confidence."]}, "run_times": {"this_property": ["r²SCAN+rVV10 single point with band energies, 5 runs (32 atoms, 252 k-points, spin-polarised): from 1.8 min (bands at 1 k-point) to 4.4 min (bands at 320 k-points) on 16 vCPUs (Intel Xeon), summing to 15 min.", "BoltzTraP2, band interpolation and Boltzmann transport (32 atoms, 12 bands, 270 irreducible k-points): 4 s on 4 vCPUs (AMD EPYC).", "Together these used 4.1 vCPU-hours."]}}